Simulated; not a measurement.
{"property": "segregation of a dopant, solute or vacancy to a planar fault", "host": "Si", "host_structure": "hexagonal-diamond", "fault": "I3 (T2) stacking fault on (0 0 0 1)", "guest": "V on a site of Si, at a charge of +1", "series": ["Guests on sites of Si at the I3 (T2) stacking fault on (0 0 0 1) in hexagonal-diamond Si"], "definition": "A segregation energy is that of the cell with the guest at a site, less that with it at the reference, 14.6 Å from the fault's middle. A negative one means that the fault binds the guest. The cell has a uniform background of opposite charge, and no free carriers. The record is for this charge alone, which needn't be the stable one.", "method": "r²SCAN, with plane waves and PAW, in a fixed periodic cell of 240 sites, in which the faults lie 32 Å apart and the guest 13.3 Å from its images. The learned potential PET-MAD, which knows no charge, relaxed 24 starts, with the guest or its neighbours pushed off each site. r²SCAN relaxed every atom, from each ideal site, shaken and without symmetry. The plane waves faded out smoothly about a cutoff of 390 eV, with Gaussian smearing of 0.01 eV, and energies are taken to zero width. The k-mesh was 2×2×1, shifted off Γ. The DFT code's search for lower electronic states ran on each final structure, and included magnetic ones. HSE06 and PBEsol repeated the main sites as single points on r²SCAN's structures, at 360 and 360 eV. The structures were scaled by 0.998 for PBEsol, which brings the pure host to that functional's own volume. There is no spin–orbit coupling, and no vibration or temperature. Neighbours are listed out to 2.87 Å, or to 1.22 times the nearest one's distance if that is more.", "known_errors": "No segregation energy has been checked against a measurement. Wider or longer cells moved ten guests' energies by 0.003 eV (3%) on average, and at most by 0.019. A search with about three times the starts, and harder shakes, changed one of 32 cases drawn at random by over 0.01 eV: an interstitial H, by 0.08. None of those guests had a lone pair.", "doubts": ["Some of these results are doubtful; see the notes after them."], "segregation_energy_on_the_site_nearest_the_fault's_middle_eV": {"r2SCAN": 0.039, "HSE06": 0.045, "PBEsol": 0.05}, "agreement": "The methods agree on the sign. They span 0.011, or 25% of their mean size.", "lowest_site_near_the_fault": {"height_ang": -4.33, "segregation_energy_eV": {"r2SCAN": 0.01, "HSE06": 0.02, "PBEsol": 0.007}}, "sites": [{"height_ang": -1.19, "segregation_energy_eV": {"r2SCAN": 0.039, "HSE06": 0.045, "PBEsol": 0.05}, "r2SCAN": {"without_the_guest": {"stacking": "hexagonal", "neighbours_ang": "3 Si at 2.351, 1 Si at 2.375", "bader_charge_e": -0.01}, "neighbours_ang": "1 Si at 2.426, 1 Si at 2.433, 2 Si at 2.439", "move_off_the_site_ang": 0.04, "bader_charge_e": 0.92, "moment_muB": 1.23, "gap_on_a_mesh_that_misses_the_band_edges_eV": 0.0}}, {"height_ang": -1.98, "segregation_energy_eV": {"r2SCAN": 0.018, "HSE06": 0.028, "PBEsol": 0.023}, "r2SCAN": {"without_the_guest": {"stacking": "cubic", "neighbours_ang": "4 Si at 2.352", "bader_charge_e": 0.01}, "neighbours_ang": "3 Si at 2.432, 1 Si at 2.443", "move_off_the_site_ang": 0.05, "bader_charge_e": 0.93, "moment_muB": 1.21, "gap_on_a_mesh_that_misses_the_band_edges_eV": 0.0}}, {"height_ang": -4.33, "segregation_energy_eV": {"r2SCAN": 0.01, "HSE06": 0.02, "PBEsol": 0.007}, "r2SCAN": {"without_the_guest": {"stacking": "cubic", "neighbours_ang": "4 Si at 2.352", "bader_charge_e": 0.01}, "neighbours_ang": "3 Si at 2.433, 1 Si at 2.441", "move_off_the_site_ang": 0.04, "bader_charge_e": 0.93, "moment_muB": 1.23, "gap_on_a_mesh_that_misses_the_band_edges_eV": 0.0}}, {"height_ang": -5.13, "segregation_energy_eV": {"r2SCAN": 0.036}, "r2SCAN": {"without_the_guest": {"stacking": "hexagonal", "neighbours_ang": "3 Si at 2.351, 1 Si at 2.373", "bader_charge_e": -0.01}, "neighbours_ang": "1 Si at 2.424, 1 Si at 2.431, 2 Si at 2.439", "move_off_the_site_ang": 0.04, "bader_charge_e": 0.92, "moment_muB": 1.23, "gap_on_a_mesh_that_misses_the_band_edges_eV": 0.0}}, {"height_ang": -13.84, "segregation_energy_eV": {"r2SCAN": 0.002}, "r2SCAN": {"without_the_guest": {"stacking": "hexagonal", "neighbours_ang": "3 Si at 2.353, 1 Si at 2.371", "bader_charge_e": 0.0}, "neighbours_ang": "1 Si at 2.431, 1 Si at 2.438, 2 Si at 2.447", "move_off_the_site_ang": 0.05, "bader_charge_e": 0.93, "moment_muB": 1.32, "gap_on_a_mesh_that_misses_the_band_edges_eV": 0.0}}, {"height_ang": 14.64, "role": "the reference", "stands_at_eV": 0.0, "r2SCAN": {"without_the_guest": {"stacking": "hexagonal", "neighbours_ang": "3 Si at 2.353, 1 Si at 2.371", "bader_charge_e": 0.0}, "neighbours_ang": "1 Si at 2.431, 1 Si at 2.439, 2 Si at 2.447", "move_off_the_site_ang": 0.05, "bader_charge_e": 0.93, "moment_muB": 1.32, "gap_on_a_mesh_that_misses_the_band_edges_eV": 0.0}}], "clean_fault_r2SCAN": {"energy_mJ_per_m2": -83.7, "expansion_along_the_normal_ang": -0.052, "volume_for_each_site_ang3": 20.13}, "perfect_crystal_r2SCAN": {"space_group": "P6_3/mmc (194)", "unstrained_cell_to_which_the_indices_refer": {"a_ang": 3.832, "b_ang": 3.832, "c_ang": 6.342, "alpha": 90.0, "beta": 90.0, "gamma": 120.0}, "bulk_modulus_at_fixed_shape_and_sites_GPa": 97, "unstrained_gap_eV": 0.61}, "structures_r2SCAN": {"about": "The atoms are those nearest the guest, in Å from it, with z along the fault's normal.", "cell_ang": [[11.497, -6.638, 0.0], [0.0, 13.275, 0.0], [0.0, 0.0, 31.66]], "at_a_height_of_-1.19_ang": ["V 0.000 0.000 0.000", "Si 1.971 -1.135 -0.846", "Si -0.028 0.019 2.432", "Si -2.003 -1.094 -0.861", "Si -0.053 2.282 -0.860", "Si -1.935 -3.293 -0.019", "Si 1.886 3.325 -0.019", "Si 1.903 -3.325 -0.019", "Si 3.833 0.018 -0.018", "Si 1.905 -1.097 3.163", "Si 1.889 -1.088 -3.190", "Si -1.954 -1.097 3.168", "Si -3.882 0.024 -0.020", "Si -0.025 2.244 3.168", "Si -1.959 3.353 -0.020", "Si -1.962 -1.090 -3.202", "Si -0.035 2.248 -3.201"], "at_the_reference": ["V 0.000 0.000 0.000", "Si 0.006 2.289 -0.818", "Si 0.001 -0.046 2.438", "Si 1.965 -1.199 -0.827", "Si -1.964 -1.205 -0.827", "Si -3.822 -0.037 0.025", "Si -1.929 3.304 0.025", "Si 3.830 -0.036 0.024", "Si 1.939 3.306 0.025", "Si 0.002 2.176 -3.170", "Si 0.002 2.180 3.203", "Si 1.925 -3.382 0.024", "Si -1.920 -3.385 0.025", "Si -1.932 -1.167 -3.176", "Si 1.934 -1.167 -3.177", "Si 1.925 -1.149 3.209", "Si -1.924 -1.150 3.210", "Si 0.003 -0.052 -3.948"]}, "notes_on_the_results": {"doubts": ["In HSE06 the DFT code warned of excitonic_instability. That is a numerical caution on a cell with little or no gap, and not a finding.", "At some sites the cell has almost no gap, so a level is partly filled, and the guest needn't have the cell's charge.", "The cell has no gap at any site in r²SCAN, so this may be a neutral V beside a hole in the valence band."]}, "run_times": ["r²SCAN relaxation of the perfect crystal, in the DFT code (4 atoms): 8 s on 8 vCPUs (AMD EPYC).", "r²SCAN relaxation of a fault, with single points of it and of the perfect crystal, in the DFT code (20 atoms): 24 s on 16 vCPUs (AMD EPYC).", "a search of a guest's sites and forms on the learned potential PET-MAD (240 atoms): 159 s on 16 vCPUs (AMD EPYC).", "r²SCAN runs of the wide cell without a guest, in the DFT code, 2 runs (240 atoms): 26 to 78 s each on 16 vCPUs (AMD EPYC, Intel Xeon 6975P-C).", "r²SCAN relaxation and single point of a guest at one site, in the DFT code, 6 runs (240 atoms): 1,956 to 4,426 s each on 16 vCPUs (AMD EPYC, Intel Xeon).", "HSE06 single points on r²SCAN's structures, in the DFT code (240 atoms): 337 s on one H100.", "PBEsol search for the perfect crystal's volume, in the DFT code (4 atoms): 22 s on 8 vCPUs (Intel Xeon).", "PBEsol single points on r²SCAN's structures, in the DFT code, 4 runs (240 atoms): 427 to 1,201 s each on 16 vCPUs (Intel Xeon 6975P-C, Intel Xeon Platinum 8259CL)."]}